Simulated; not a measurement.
{"formula": "Rb2Al2P2O", "space_group": "C2/m", "property": "Bader charges", "method": {"name": "r²SCAN, with Bader's analysis of the density", "program": "our DFT code", "known_error": "In our tests on over 100 crystals, our DFT code's and VASP's mean charges of an element differed by 0.01 e in the median, and by about 0.3 e at most, in perchlorates, where our DFT code's match a calculation with all the electrons."}, "notes": ["A Bader charge is not an oxidation state: in a salt it's usually smaller, and in an alloy it also counts how the atoms share the space.", "Our own script averages the atoms' charges, and gives any maximum of the density on a bond between two like atoms of a non-metal or metalloid to those atoms.", "The remaining notes are on the crystal's structure and ground state.", "The gap in r²SCAN is typically 20 to 30% too narrow, by our tests."], "structure": {"cell": {"a": 11.508, "b": 3.919, "c": 8.082, "beta": 119.69}, "sites": [["Rb", "4i", 0.4348, 0, 0.6564], ["Al", "4i", 0.1678, 0, 0.0506], ["P", "4i", 0.2072, 0, 0.7822], ["O", "2a", 0, 0, 0]], "relaxed_in": "r²SCAN", "starting_structure": "a guess, made by putting other elements into another crystal's structure, and relaxing or resizing it with learned potentials"}, "values": {"mean_charges_e": {"Rb": 0.78, "Al": 2.29, "P": -2.21, "O": -1.73}, "mean_basin_volumes_Å3": {"Rb": 26.4, "Al": 5.5, "P": 37.7, "O": 19.2}}, "ground_state": {"method": "r²SCAN", "program": "our DFT code", "energy_above_hull_meV_per_atom": 4, "magnetic_order": "none"}, "run_times": {"this_property": ["Our DFT code, r²SCAN single point with Bader charges (7 atoms, 240 k-points): 14 s on 4 vCPUs (Intel Xeon)."]}}